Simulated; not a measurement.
{"title": "Ordered monolayers of R–COOH (R = phenyl) on bare β-Mo₂N(001)", "method": "Plane-wave PAW DFT in VASP 6.6.1, at 0 K with no vibrations. rev-vdW-DF2 relaxed the structures, and r²SCAN+rVV10, optB88-vdW and BEEF-vdW are single points on those. The three vdW-DFs use VASP's recommended PAW datasets at 500 eV, and r²SCAN+rVV10 harder ones at 600 eV. The single points have real-space projectors, a dipole correction and on a metal a finer mesh of k-points than the relaxations. Smearing is Gaussian, of 0.15 eV on a metal and otherwise 0.03, and energies are extrapolated to none. At each density, rigid molecules with extended chains were packed from random starts, the learned potential PET-MAD-S with D3 relaxed and varied the best of those, and DFT relaxed the lowest few. The free molecule is the lowest of up to four conformers, with its chain extended. A second search on the potential began from the lowest arrangements of the heads and their protons that it had found with ethyl tails. A further search started with a ring lying flat on the face, and kept only layers whose every molecule is bound to it.", "known_errors": "This kind of calculation missed our marks against measured monolayers, each of which was compared at its measured density, or else at the one with the lowest energy per molecule. For 33 layers the change of work function was off by 0.5 to 0.6 eV (69 to 87%, by the functional), mostly too negative, which is about as poor as guessing one value. Only 8 of those were measured from a clean face, and there rev-vdW-DF2 was off by 0.4 eV (56%). The tilts of 22 were off by 23° (109%), mostly too large. The thicknesses of 13 were off by 18%, and the densities of 18 by 19%, both mostly too small. The energies are unchecked. A second, harder search of 55 random layers found a packing over 0.1 eV lower for 3 of them, by up to 0.3 eV (16%). It moved their changes of work function, which depend strongly on the packing, by about 0.14 eV (12%) on average, and by up to 1.6 eV. Finer k-points moved 16 layers' energies by at most 0.02 eV (0.3% on average). The layer is a perfect crystal with at most three molecules in its cell, on a flat face. So small a cell can space the heads unevenly, which overstates a layer's crowding. A real layer has disordered chains, domains and pinholes, and may rebuild the face, as thiolates do on Cu, Ag and Au by binding adatoms. The search started from the stated form of the head, with acidic protons free to move, so another form may be lower. No barrier to forming the layer, or to its falling apart, was calculated. The energies leave out the entropy that a gas loses on binding, and any solvent, so they don't by themselves say which density forms. ", "face": {"name": "bare β-Mo₂N(001)", "made": "The slab was cut from the bulk crystal, with 4 atomic layers. The lowest 2 are held at the bulk's places. The best arrangements from annealing with the learned potential PET-MAD-S were at most 0.01 eV lower in DFT. It keeps the lattice constants of r²SCAN+rVV10, and was relaxed again in each layer's own cell.", "caveat": "In r²SCAN+rVV10 this slab is slightly lower with weak magnetic moments, which may be an artefact of the functional. The values here are with no spin.", "known_error": "The values are for the face as it was prepared, unless a doubt says otherwise. "}, "molecule": {"formula": "C₇H₆O₂", "smiles": "OC(=O)c1ccccc1", "R": "phenyl"}, "equation": "R–COOH → RCOO* + ½ H₂", "notation": "* marks what is on the face, and a negative energy is downhill from the clean face and the gas. A tilt is from the face's normal, and the thickness runs from the clean face's highest atom to each molecule's highest, both other than H, and is averaged over the cell's molecules. The change of work function is that of the vacuum level over the face, against that under the slab.", "layers": [{"molecules_per_nm²": 3.69, "area_per_molecule_Å²": 27.1, "molecules_in_the_cell": 2, "k_points": "5×7", "energy_per_area_in_rev-vdW-DF2_eV_per_nm²": -10.1, "work_function_of_the_clean_slab_eV": {"rev-vdW-DF2": 4.14, "r²SCAN+rVV10": 3.8, "optB88-vdW": 4.15, "BEEF-vdW": 4.06}, "tilt_of_each_tail_degrees": [12, 3], "thickness_Å": 6.6, "each_molecule's_bonds_to_the_face_Å": ["O–Mo 2.09, O–Mo 2.11", "O–Mo 2.09, O–Mo 2.10"], "packings_relaxed_with_the_potential": 236, "DFT's_other_packings_above_it_eV_per_molecule": [0.0, 0.07, 0.17]}], "structure_of_one_layer": {"molecules_per_nm²": 3.69, "cell_Å": [[-3.004, 9.011, 0.0], [-6.007, 0.0, 0.0], [0.0, 0.0, 30.0]], "atoms_Å": ["Mo -6.01 3.00 1.00 held", "N -1.50 1.50 1.11 held", "Mo 0.00 0.00 1.22 held", "Mo -4.51 1.50 2.97 held", "N -3.00 0.00 3.09 held", "Mo -7.51 7.51 3.20 held", "Mo 0.01 0.02 5.18", "N -4.51 7.51 5.08", "Mo -3.01 6.00 5.32", "Mo -7.49 7.52 6.97", "N -6.01 6.01 7.33", "Mo -4.56 7.51 7.07", "Mo -3.00 0.00 1.00 held", "N -7.51 7.51 1.11 held", "Mo -6.01 6.01 1.22 held", "Mo -4.51 7.51 2.97 held", "N -3.00 6.01 3.09 held", "Mo -4.51 4.51 3.20 held", "Mo -6.03 5.98 5.18", "N -1.50 4.50 5.04", "Mo -6.02 3.01 5.33", "Mo -4.45 4.52 7.02", "N -3.01 2.95 7.20", "Mo -1.55 4.58 7.13", "Mo -3.00 6.01 1.00 held", "N -4.51 4.51 1.11 held", "Mo -3.00 3.00 1.22 held", "Mo -1.50 4.51 2.97 held", "N -6.01 3.00 3.09 held", "Mo -1.50 1.50 3.20 held", "Mo -3.01 3.00 5.12", "N -4.50 1.51 5.04", "Mo -3.02 0.01 5.32", "Mo -1.46 1.53 7.04", "N -0.03 -0.09 7.31", "Mo -4.62 1.48 7.14", "O -4.20 4.66 9.11", "C -3.08 4.80 9.73", "O -1.93 4.80 9.17", "C -3.13 5.05 11.19", "C -4.29 4.75 11.92", "C -4.33 5.00 13.29", "C -3.24 5.60 13.93", "C -2.09 5.92 13.20", "C -2.03 5.64 11.83", "H -5.14 4.29 11.41", "H -5.23 4.74 13.86", "H -3.28 5.82 15.00", "H -1.24 6.40 13.69", "H -1.14 5.88 11.25", "O -4.93 1.63 9.20", "C -6.09 1.64 9.75", "O -7.21 1.70 9.12", "C -6.15 1.60 11.23", "C -5.04 1.15 11.96", "C -5.10 1.10 13.35", "C -6.25 1.53 14.02", "C -7.35 1.99 13.29", "C -7.31 2.00 11.90", "H -4.14 0.83 11.43", "H -4.24 0.73 13.92", "H -6.29 1.50 15.11", "H -8.25 2.34 13.81", "H -8.17 2.35 11.32"]}, "run_times": ["rev-vdW-DF2 relaxation of a molecule in VASP, with the learned potential PET-MAD-S choosing the steps (15 atoms): 346 s on 32 vCPUs (AMD EPYC).", "single points of a molecule in VASP, in rev-vdW-DF2, optB88-vdW, BEEF-vdW (15 atoms): 244 s on 32 vCPUs (AMD EPYC).", "single points of a molecule in VASP, in r²SCAN+rVV10 (15 atoms): 182 s on 32 vCPUs (AMD EPYC).", "rev-vdW-DF2 relaxation of a molecule in VASP, with the learned potential PET-MAD-S choosing the steps (2 atoms): 160 s on 8 vCPUs (AMD EPYC).", "single points of a molecule in VASP, in rev-vdW-DF2, optB88-vdW, BEEF-vdW (2 atoms): 206 s on 8 vCPUs (AMD EPYC).", "single points of a molecule in VASP, in r²SCAN+rVV10 (2 atoms): 183 s on 8 vCPUs (AMD EPYC).", "search over packings with the learned potential PET-MAD-S and D3, 7 runs (56 to 64 atoms): 608 to 1,144 s each on 32 vCPUs (AMD EPYC, Intel Xeon).", "rev-vdW-DF2 relaxation in VASP, with the learned potential PET-MAD-S choosing the steps, 4 runs (64 atoms): 1,790 to 6,181 s each on 32 vCPUs (AMD EPYC, Intel Xeon).", "rev-vdW-DF2 relaxation in VASP, with the learned potential PET-MAD-S choosing the steps, 2 runs (36 atoms): 2,327 to 3,317 s each on 16 vCPUs (AMD EPYC).", "single points in VASP, in rev-vdW-DF2, optB88-vdW, BEEF-vdW (64 atoms): 2,733 s on 32 vCPUs (AMD EPYC).", "single points in VASP, in r²SCAN+rVV10, 2 runs (36 to 64 atoms): 3,695 to 5,832 s each on 32 vCPUs (AMD EPYC, Intel Xeon).", "single points in VASP, in rev-vdW-DF2, with spin (64 atoms): 674 s on 32 vCPUs (AMD EPYC).", "single points in VASP, in rev-vdW-DF2, optB88-vdW, BEEF-vdW (36 atoms): 2,195 s on 16 vCPUs (Intel Xeon)."]}